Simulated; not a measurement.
{"formula": "Sr8PdRh3O16", "space_group": "I-4", "property": "magnetic ground state among collinear orders", "method": {"name": "r²SCAN", "program": "dft", "known_error": "On oxides and halides that come out as metals without a U in our tests, it told rightly whether a magnet has a net moment or is an antiferromagnet in 25 of 44, and gave moments to 32 of 38 that have no magnetic order. Its competing phases and elements may have used any of our builds. Put on one zero, their energies agreed within 0.13 meV per atom in nine of ten, but about one magnetic run in fifty ended in another state."}, "notes": ["The moments are spins alone, and a site's is that within a sphere whose radius is about 0.4 of its atom's shortest bond. That holds only a third to three quarters of a 4d or 5d ion's spin.", "A label such as Rh1 counts that element's sites, in the structure's order.", "Without a U, r²SCAN can turn an insulating oxide or halide with moments into a metal.", "r²SCAN can give a metal moments that are too large, or that the real one lacks, and can choose the wrong order."], "caution": "Some of these results are doubtful; see the notes after them.", "structure": {"cell": {"a": 5.461, "c": 25.844}, "sites": [["Sr", "4e", 0, 0, 0.176], ["Sr", "4e", 0, 0, 0.3241], ["Sr", "4f", 0, 0.5, 0.0743], ["Sr", "4f", 0, 0.5, 0.5743], ["Pd", "2a", 0, 0, 0], ["Rh", "2b", 0, 0, 0.5], ["Rh", "2c", 0, 0.5, 0.25], ["Rh", "2d", 0, 0.5, 0.75], ["O", "4e", 0, 0, 0.0801], ["O", "4e", 0, 0, 0.421], ["O", "4f", 0, 0.5, 0.1704], ["O", "4f", 0, 0.5, 0.6704], ["O", "8g", 0.1928, 0.3047, 0.5], ["O", "8g", 0.201, 0.2009, 0.25]], "relaxed_in": "r²SCAN", "starting_structure": "a guess, made by putting other elements into another crystal's structure, and relaxing or resizing it with learned potentials"}, "values": {"magnetic_order": "ferromagnetic", "kind_of_order_is_decided_in_this_method": false, "net_moment_μB_per_formula_unit": 3.0, "magnetisation_T": 0.091, "site_moments_μB": {"Rh1": 0.5, "Rh2": 0.52, "Rh3": [0.55, 0.49], "O2": 0.05, "O4": 0.03, "O5": [0.11, 0.0], "O6": 0.14}, "spin_polarisation_at_fermi_level_percent": -100, "whole_band_gap_of_the_insulating_spin_eV": 0.6, "list_of_orders": [{"order": "spins opposed in none of the Rh2–Rh3 pairs at 3.86 Å and half of the Rh1–Rh2 pairs at 7.01 Å", "energy_meV_per_magnetic_atom": -1.1}, {"order": "parallel spins", "energy_meV_per_magnetic_atom": 0}, {"order": "spins opposed in none of the Rh2–Rh3 pairs at 3.86 Å and all of the Rh1–Rh2 pairs at 7.01 Å", "energy_meV_per_magnetic_atom": 1.4}]}, "ground_state": {"method": "r²SCAN", "program": "dft", "energy_above_hull_meV_per_atom": 6}, "notes_on_the_results": {"notes": ["By their coarse meshes of k-points, the list's energies can be several meV off.", "The polarisation is averaged over about 0.1 eV, and is negative since it favours the minority spin.", "The magnetic order is undecided, since the lowest states are too close to rank with confidence. One of them has a net moment of 1.0 μB per formula unit, and the values are for another. The pairs that O bridges at over 140° are Rh–O–Rh at 3.86 Å (158°).", "This is the lowest state found from 16 collinear starts. The list's distances and energies, per Rh, are from rougher runs with fewer k-points, on the structure to which parallel spins first relaxed. With the two compared states relaxed and with the full k-points, the best other state (spins opposed in none of the Rh2–Rh3 pairs at 3.86 Å and all of Rh1–Rh2 at 7.01 Å) lies 0.5 meV per Rh higher. The list leaves out further states, from +6.6 up.", "Parallel spins gain 13.8 meV per Rh on leaving the crystal's symmetry, under which the electrons share a degenerate level's orbitals equally. That comes from filling some of those orbitals rather than others, together with the distortion, and mostly from the filling if the atoms hardly move.", "A distortion to a lower symmetry shifts atoms by up to 0.04 Å, which is averaged out in the structure that is given. Before that averaging, Rh1 has 6 O (2 at 1.94, 2 at 2.00 and 2 at 2.04 Å).", "It is a half-metal, with its gap in the majority spin.", "The ground state leaves out spin–orbit coupling, which is strong on Rh, and can change or remove the moments, and with them the order and any gap."]}}